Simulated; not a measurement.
{"series": "N in intermetallic compounds, at vacancies", "what_changes": "the host", "about": "These values are gathered from the members' own records, and the series may have further members that aren't given here. A pair of members is compared in the methods that have both. The methods disagree on it if two put it in opposite orders, each by more than any stated margin, and it's otherwise too close to tell if one is within that margin. Signs are counted likewise. A percentage is null where the mean size is within the margin. Agreement between methods doesn't show that they're right.", "quantities": [{"quantity": "the static solution energy from the guest's element, with the removed atom going to its own pure element, in eV", "methods_and_checks": ["The guest's element is taken as N₂ gas. Calculated in VASP, in an ideal crystal, at r²SCAN's structures, which began from learned potentials' searches. The other methods are single points. We found no sound measurement for this sort of guest and host, so these values are unchecked."], "members": [{"member": "Al₃Sc (Al site)", "r²SCAN": 0.19, "r²SCAN+rVV10": 0.14, "PBEsol": 0.25, "RPBE": 0.59}, {"member": "Al₃Sc (Sc site)", "r²SCAN": 1.56, "r²SCAN+rVV10": 1.51, "PBEsol": 1.57, "RPBE": 1.83}, {"member": "TiAl (Al site)", "note": "Its own record lists a doubt.", "r²SCAN": -0.03, "r²SCAN+rVV10": -0.09, "PBEsol": -0.28, "RPBE": 0.3}, {"member": "TiAl (Ti site)", "note": "The guest is hardly bound, or repelled, at the places tried near that vacancy, and one further off may bind it more. Its own record lists a doubt.", "r²SCAN": -0.26, "r²SCAN+rVV10": -0.33, "PBEsol": -0.46, "RPBE": 0.11}, {"member": "TiAl₃ (Al site)", "note": "Al has 2 kinds of site, and its lowest vacancy found is on the Wyckoff site 2b with or without the guest.", "r²SCAN": 0.6, "r²SCAN+rVV10": 0.54, "PBEsol": 0.52, "RPBE": 0.95}, {"member": "TiAl₃ (Ti site)", "r²SCAN": 1.67, "r²SCAN+rVV10": 1.6, "PBEsol": 1.5, "RPBE": 1.93}, {"member": "CoTi (Co site)", "note": "Its own record lists a doubt.", "r²SCAN": -2.34, "r²SCAN+rVV10": -2.38, "PBEsol": -1.82, "RPBE": -1.31}, {"member": "CoTi (Ti site)", "note": "That vacancy isn't a plain one: when alone a host atom takes another element's site, and with the guest a host atom takes another element's site. The guest is hardly bound, or repelled, at the places tried near that vacancy, and one further off may bind it more. Its own record lists a doubt.", "r²SCAN": -1.91, "r²SCAN+rVV10": -1.94, "PBEsol": -1.44, "RPBE": -0.91}, {"member": "NiAl (Al site)", "note": "That vacancy isn't a plain one: when alone a host atom takes another element's site, and with the guest a host atom takes another element's site.", "r²SCAN": 2.65, "r²SCAN+rVV10": 2.55, "PBEsol": 2.41, "RPBE": 2.85}, {"member": "NiAl (Ni site)", "r²SCAN": 1.58, "r²SCAN+rVV10": 1.49, "PBEsol": 1.49, "RPBE": 1.95}, {"member": "Ni₂Al₃ (Al site)", "note": "In the lowest interstitial at least one of the host's atoms has left its own site, which may take a high barrier. The values assume that such an atom stays near, though it may go off altogether and leave the guest with a vacancy. By the quicker settings, the guest in the undisturbed crystal lies about 0.1 eV higher, and would have a higher solution energy, a stronger binding to vacancies and perhaps a lower barrier, by up to that much. Al has 2 kinds of site, and its lowest vacancy found is on the Wyckoff site 1a alone, and on the site 2d with the guest, so the binding energy includes that move. That vacancy isn't a plain one: with the guest a host atom takes another element's site. Its own record lists a doubt.", "r²SCAN": 2.98, "r²SCAN+rVV10": 2.89, "PBEsol": 2.69, "RPBE": 2.98}, {"member": "Ni₂Al₃ (Ni site)", "note": "In the lowest interstitial at least one of the host's atoms has left its own site, which may take a high barrier. The values assume that such an atom stays near, though it may go off altogether and leave the guest with a vacancy. By the quicker settings, the guest in the undisturbed crystal lies about 0.1 eV higher, and would have a higher solution energy, a stronger binding to vacancies and perhaps a lower barrier, by up to that much. Its own record lists a doubt.", "r²SCAN": 1.56, "r²SCAN+rVV10": 1.45, "PBEsol": 1.49, "RPBE": 1.88}, {"member": "Ni₃Al (Al site)", "note": "That vacancy isn't a plain one: with the guest a host atom takes another element's site. Its own record lists a doubt.", "r²SCAN": 3.2, "r²SCAN+rVV10": 3.15, "PBEsol": 2.82, "RPBE": 3.27}, {"member": "Ni₃Al (Ni site)", "note": "Its own record lists a doubt.", "r²SCAN": 0.98, "r²SCAN+rVV10": 0.93, "PBEsol": 0.71, "RPBE": 1.31}, {"member": "CuAl₂ (Al site)", "r²SCAN": -0.36, "r²SCAN+rVV10": -0.37, "PBEsol": -0.01, "RPBE": 0.28}, {"member": "CuAl₂ (Cu site)", "r²SCAN": -0.55, "r²SCAN+rVV10": -0.63, "PBEsol": -0.34, "RPBE": 0.02}, {"member": "NbAl₃ (Al site)", "note": "Al has 2 kinds of site, and its lowest vacancy found is on the Wyckoff site 2b with or without the guest.", "r²SCAN": 1.78, "r²SCAN+rVV10": 1.72, "PBEsol": 1.48, "RPBE": 1.92}, {"member": "NbAl₃ (Nb site)", "r²SCAN": 2.15, "r²SCAN+rVV10": 2.08, "PBEsol": 1.79, "RPBE": 2.23}, {"member": "Mo₃Al (Al site)", "r²SCAN": 3.97, "r²SCAN+rVV10": 3.88, "PBEsol": 3.66, "RPBE": 4.1}, {"member": "Mo₃Al (Mo site)", "r²SCAN": 3.37, "r²SCAN+rVV10": 3.31, "PBEsol": 3.06, "RPBE": 3.41}, {"member": "RuAl (Al site)", "note": "That vacancy isn't a plain one: when alone a host atom takes another element's site, and with the guest a host atom takes another element's site.", "r²SCAN": 3.79, "r²SCAN+rVV10": 3.78, "PBEsol": 3.58, "RPBE": 3.95}, {"member": "RuAl (Ru site)", "r²SCAN": 1.91, "r²SCAN+rVV10": 1.89, "PBEsol": 1.85, "RPBE": 2.27}, {"member": "RuTi (Ru site)", "r²SCAN": 0.94, "r²SCAN+rVV10": 0.91, "PBEsol": 0.61, "RPBE": 1.1}, {"member": "RuTi (Ti site)", "note": "That vacancy isn't a plain one: with the guest a host atom takes another element's site.", "r²SCAN": 3.23, "r²SCAN+rVV10": 3.21, "PBEsol": 2.81, "RPBE": 3.19}, {"member": "Ru₂Al₃ (Al site)", "note": "Al has 2 kinds of site, and its lowest vacancy found is on the Wyckoff site 4e with or without the guest.", "r²SCAN": 2.99, "r²SCAN+rVV10": 2.89, "PBEsol": 2.53, "RPBE": 3.1}, {"member": "Ru₂Al₃ (Ru site)", "r²SCAN": 1.94, "r²SCAN+rVV10": 1.86, "PBEsol": 1.64, "RPBE": 2.11}, {"member": "RhAl (Al site)", "note": "That vacancy isn't a plain one: with the guest a host atom takes another element's site. Its own record lists a doubt.", "r²SCAN": 4.87, "r²SCAN+rVV10": 4.81, "PBEsol": 4.52, "RPBE": 4.73}, {"member": "RhAl (Rh site)", "note": "Its own record lists a doubt.", "r²SCAN": 2.53, "r²SCAN+rVV10": 2.45, "PBEsol": 2.3, "RPBE": 2.69}, {"member": "OsAl (Al site)", "note": "That vacancy isn't a plain one: when alone a host atom takes another element's site, and with the guest a host atom takes another element's site.", "r²SCAN": 3.44, "r²SCAN+rVV10": 3.42, "PBEsol": 3.26, "RPBE": 3.61}, {"member": "OsAl (Os site)", "r²SCAN": 1.9, "r²SCAN+rVV10": 1.87, "PBEsol": 1.74, "RPBE": 2.18}, {"member": "IrAl (Al site)", "note": "Its own record lists a doubt.", "r²SCAN": 4.59, "r²SCAN+rVV10": 4.59, "PBEsol": 4.4, "RPBE": 4.51}, {"member": "IrAl (Ir site)", "note": "Its own record lists a doubt.", "r²SCAN": 1.52, "r²SCAN+rVV10": 1.44, "PBEsol": 1.3, "RPBE": 1.76}, {"member": "PtAl₂ (Al site)", "note": "In the lowest interstitial at least one of the host's atoms has left its own site, which may take a high barrier. The values assume that such an atom stays near, though it may go off altogether and leave the guest with a vacancy. By the quicker settings, the guest in the undisturbed crystal lies about 1.0 eV higher, and would have a higher solution energy, a stronger binding to vacancies and perhaps a lower barrier, by up to that much. That vacancy isn't a plain one: with the guest a host atom takes another element's site. The guest is hardly bound, or repelled, at the places tried near that vacancy, and one further off may bind it more. Its own record lists a doubt.", "r²SCAN": 2.7, "r²SCAN+rVV10": 2.56, "PBEsol": 2.46, "RPBE": 2.79}, {"member": "PtAl₂ (Pt site)", "note": "In the lowest interstitial at least one of the host's atoms has left its own site, which may take a high barrier. The values assume that such an atom stays near, though it may go off altogether and leave the guest with a vacancy. By the quicker settings, the guest in the undisturbed crystal lies about 1.0 eV higher, and would have a higher solution energy, a stronger binding to vacancies and perhaps a lower barrier, by up to that much. Its own record lists a doubt.", "r²SCAN": 2.35, "r²SCAN+rVV10": 2.22, "PBEsol": 2.19, "RPBE": 2.68}, {"member": "AuAl₂ (Al site)", "note": "That vacancy isn't a plain one: with the guest a host atom takes another element's site.", "r²SCAN": 1.95, "r²SCAN+rVV10": 1.85, "PBEsol": 1.75, "RPBE": 1.92}, {"member": "AuAl₂ (Au site)", "r²SCAN": 1.98, "r²SCAN+rVV10": 1.86, "PBEsol": 1.93, "RPBE": 2.3}], "agreement": {"margin": 0.03, "all methods": {"on_each_member's_sign": {"agree": 32, "disagree": 3, "too_close_to_tell": 1}, "on_each_pair's_order": {"agree": 596, "disagree": 16, "too_close_to_tell": 18}}, "r²SCAN+rVV10 against r²SCAN": {"on_each_member's_sign": {"agree": 35, "disagree": 0, "too_close_to_tell": 1}, "on_each_pair's_order": {"agree": 612, "disagree": 1, "too_close_to_tell": 17}, "mean_difference": -0.0642, "mean_absolute_difference_as_percent_of_the_mean_size": 3.0, "mean_absolute_difference_in_changes_between_members_as_percent_of_their_mean_size": 2.2}, "PBEsol against r²SCAN": {"on_each_member's_sign": {"agree": 34, "disagree": 0, "too_close_to_tell": 2}, "on_each_pair's_order": {"agree": 606, "disagree": 9, "too_close_to_tell": 15}, "mean_difference": -0.152, "mean_absolute_difference_as_percent_of_the_mean_size": 11.4, "mean_absolute_difference_in_changes_between_members_as_percent_of_their_mean_size": 12.8}, "RPBE against r²SCAN": {"on_each_member's_sign": {"agree": 32, "disagree": 2, "too_close_to_tell": 2}, "on_each_pair's_order": {"agree": 605, "disagree": 7, "too_close_to_tell": 18}, "mean_difference": 0.254, "mean_absolute_difference_as_percent_of_the_mean_size": 12.8, "mean_absolute_difference_in_changes_between_members_as_percent_of_their_mean_size": 14.3}}}, {"quantity": "the static binding energy of an interstitial guest to the vacancy, positive where they attract, in eV", "methods_and_checks": ["Calculated in VASP, in an ideal crystal, at r²SCAN's structures, which began from learned potentials' searches. The other methods are single points. We found no sound measurement for this sort of guest and host, so these values are unchecked."], "members": [{"member": "Al₃Sc (Al site)", "r²SCAN": 0.7, "r²SCAN+rVV10": 0.69, "PBEsol": 0.62, "RPBE": 0.66}, {"member": "Al₃Sc (Sc site)", "r²SCAN": 0.28, "r²SCAN+rVV10": 0.27, "PBEsol": 0.2, "RPBE": 0.23}, {"member": "TiAl (Al site)", "note": "Its own record lists a doubt.", "r²SCAN": 0.79, "r²SCAN+rVV10": 0.79, "PBEsol": 0.65, "RPBE": 0.74}, {"member": "TiAl (Ti site)", "note": "The guest is hardly bound, or repelled, at the places tried near that vacancy, and one further off may bind it more. Its own record lists a doubt.", "r²SCAN": 0.04, "r²SCAN+rVV10": 0.03, "PBEsol": -0.09, "RPBE": 0.02}, {"member": "TiAl₃ (Al site)", "note": "Al has 2 kinds of site, and its lowest vacancy found is on the Wyckoff site 2b with or without the guest.", "r²SCAN": 1.05, "r²SCAN+rVV10": 1.05, "PBEsol": 0.95, "RPBE": 0.97}, {"member": "TiAl₃ (Ti site)", "r²SCAN": 0.16, "r²SCAN+rVV10": 0.15, "PBEsol": 0.0, "RPBE": 0.11}, {"member": "CoTi (Co site)", "note": "Its own record lists a doubt.", "r²SCAN": 0.12, "r²SCAN+rVV10": 0.15, "PBEsol": 0.19, "RPBE": 0.25}, {"member": "CoTi (Ti site)", "note": "That vacancy isn't a plain one: when alone a host atom takes another element's site, and with the guest a host atom takes another element's site. The guest is hardly bound, or repelled, at the places tried near that vacancy, and one further off may bind it more. Its own record lists a doubt.", "r²SCAN": -0.06, "r²SCAN+rVV10": 0.0, "PBEsol": 0.23, "RPBE": 0.24}, {"member": "NiAl (Al site)", "note": "That vacancy isn't a plain one: when alone a host atom takes another element's site, and with the guest a host atom takes another element's site.", "r²SCAN": 1.17, "r²SCAN+rVV10": 1.19, "PBEsol": 1.08, "RPBE": 1.06}, {"member": "NiAl (Ni site)", "r²SCAN": 1.04, "r²SCAN+rVV10": 1.05, "PBEsol": 0.95, "RPBE": 0.96}, {"member": "Ni₂Al₃ (Al site)", "note": "In the lowest interstitial at least one of the host's atoms has left its own site, which may take a high barrier. The values assume that such an atom stays near, though it may go off altogether and leave the guest with a vacancy. By the quicker settings, the guest in the undisturbed crystal lies about 0.1 eV higher, and would have a higher solution energy, a stronger binding to vacancies and perhaps a lower barrier, by up to that much. Al has 2 kinds of site, and its lowest vacancy found is on the Wyckoff site 1a alone, and on the site 2d with the guest, so the binding energy includes that move. That vacancy isn't a plain one: with the guest a host atom takes another element's site. Its own record lists a doubt.", "r²SCAN": 0.89, "r²SCAN+rVV10": 0.92, "PBEsol": 1.03, "RPBE": 0.8}, {"member": "Ni₂Al₃ (Ni site)", "note": "In the lowest interstitial at least one of the host's atoms has left its own site, which may take a high barrier. The values assume that such an atom stays near, though it may go off altogether and leave the guest with a vacancy. By the quicker settings, the guest in the undisturbed crystal lies about 0.1 eV higher, and would have a higher solution energy, a stronger binding to vacancies and perhaps a lower barrier, by up to that much. Its own record lists a doubt.", "r²SCAN": 1.25, "r²SCAN+rVV10": 1.23, "PBEsol": 1.14, "RPBE": 1.09}, {"member": "Ni₃Al (Al site)", "note": "That vacancy isn't a plain one: with the guest a host atom takes another element's site. Its own record lists a doubt.", "r²SCAN": 0.39, "r²SCAN+rVV10": 0.42, "PBEsol": 0.54, "RPBE": 0.42}, {"member": "Ni₃Al (Ni site)", "note": "Its own record lists a doubt.", "r²SCAN": 0.44, "r²SCAN+rVV10": 0.46, "PBEsol": 0.39, "RPBE": 0.36}, {"member": "CuAl₂ (Al site)", "r²SCAN": 0.25, "r²SCAN+rVV10": 0.24, "PBEsol": 0.24, "RPBE": 0.23}, {"member": "CuAl₂ (Cu site)", "r²SCAN": 0.25, "r²SCAN+rVV10": 0.24, "PBEsol": 0.21, "RPBE": 0.2}, {"member": "NbAl₃ (Al site)", "note": "Al has 2 kinds of site, and its lowest vacancy found is on the Wyckoff site 2b with or without the guest.", "r²SCAN": 1.37, "r²SCAN+rVV10": 1.37, "PBEsol": 1.31, "RPBE": 1.26}, {"member": "NbAl₃ (Nb site)", "r²SCAN": 1.35, "r²SCAN+rVV10": 1.35, "PBEsol": 1.2, "RPBE": 1.24}, {"member": "Mo₃Al (Al site)", "r²SCAN": 1.59, "r²SCAN+rVV10": 1.68, "PBEsol": 1.54, "RPBE": 1.38}, {"member": "Mo₃Al (Mo site)", "r²SCAN": 1.76, "r²SCAN+rVV10": 1.84, "PBEsol": 1.74, "RPBE": 1.6}, {"member": "RuAl (Al site)", "note": "That vacancy isn't a plain one: when alone a host atom takes another element's site, and with the guest a host atom takes another element's site.", "r²SCAN": 0.54, "r²SCAN+rVV10": 0.51, "PBEsol": 0.61, "RPBE": 0.61}, {"member": "RuAl (Ru site)", "r²SCAN": 0.34, "r²SCAN+rVV10": 0.33, "PBEsol": 0.3, "RPBE": 0.36}, {"member": "RuTi (Ru site)", "r²SCAN": 1.72, "r²SCAN+rVV10": 1.78, "PBEsol": 1.7, "RPBE": 1.59}, {"member": "RuTi (Ti site)", "note": "That vacancy isn't a plain one: with the guest a host atom takes another element's site.", "r²SCAN": 0.42, "r²SCAN+rVV10": 0.51, "PBEsol": 0.42, "RPBE": 0.35}, {"member": "Ru₂Al₃ (Al site)", "note": "Al has 2 kinds of site, and its lowest vacancy found is on the Wyckoff site 4e with or without the guest.", "r²SCAN": 0.69, "r²SCAN+rVV10": 0.72, "PBEsol": 0.86, "RPBE": 0.7}, {"member": "Ru₂Al₃ (Ru site)", "r²SCAN": 1.11, "r²SCAN+rVV10": 1.11, "PBEsol": 1.02, "RPBE": 1.13}, {"member": "RhAl (Al site)", "note": "That vacancy isn't a plain one: with the guest a host atom takes another element's site. Its own record lists a doubt.", "r²SCAN": 0.14, "r²SCAN+rVV10": 0.21, "PBEsol": 0.28, "RPBE": 0.13}, {"member": "RhAl (Rh site)", "note": "Its own record lists a doubt.", "r²SCAN": 2.39, "r²SCAN+rVV10": 2.45, "PBEsol": 2.25, "RPBE": 2.15}, {"member": "OsAl (Al site)", "note": "That vacancy isn't a plain one: when alone a host atom takes another element's site, and with the guest a host atom takes another element's site.", "r²SCAN": 0.8, "r²SCAN+rVV10": 0.78, "PBEsol": 0.74, "RPBE": 0.8}, {"member": "OsAl (Os site)", "r²SCAN": 0.67, "r²SCAN+rVV10": 0.65, "PBEsol": 0.61, "RPBE": 0.68}, {"member": "IrAl (Al site)", "note": "Its own record lists a doubt.", "r²SCAN": 0.18, "r²SCAN+rVV10": 0.16, "PBEsol": 0.1, "RPBE": 0.1}, {"member": "IrAl (Ir site)", "note": "Its own record lists a doubt.", "r²SCAN": 2.5, "r²SCAN+rVV10": 2.54, "PBEsol": 2.3, "RPBE": 2.18}, {"member": "PtAl₂ (Al site)", "note": "In the lowest interstitial at least one of the host's atoms has left its own site, which may take a high barrier. The values assume that such an atom stays near, though it may go off altogether and leave the guest with a vacancy. By the quicker settings, the guest in the undisturbed crystal lies about 1.0 eV higher, and would have a higher solution energy, a stronger binding to vacancies and perhaps a lower barrier, by up to that much. That vacancy isn't a plain one: with the guest a host atom takes another element's site. The guest is hardly bound, or repelled, at the places tried near that vacancy, and one further off may bind it more. Its own record lists a doubt.", "r²SCAN": 0.03, "r²SCAN+rVV10": 0.09, "PBEsol": 0.23, "RPBE": 0.16}, {"member": "PtAl₂ (Pt site)", "note": "In the lowest interstitial at least one of the host's atoms has left its own site, which may take a high barrier. The values assume that such an atom stays near, though it may go off altogether and leave the guest with a vacancy. By the quicker settings, the guest in the undisturbed crystal lies about 1.0 eV higher, and would have a higher solution energy, a stronger binding to vacancies and perhaps a lower barrier, by up to that much. Its own record lists a doubt.", "r²SCAN": 1.84, "r²SCAN+rVV10": 1.79, "PBEsol": 1.58, "RPBE": 1.73}, {"member": "AuAl₂ (Al site)", "note": "That vacancy isn't a plain one: with the guest a host atom takes another element's site.", "r²SCAN": 1.33, "r²SCAN+rVV10": 1.42, "PBEsol": 1.48, "RPBE": 1.27}, {"member": "AuAl₂ (Au site)", "r²SCAN": 2.46, "r²SCAN+rVV10": 2.47, "PBEsol": 2.21, "RPBE": 2.03}], "agreement": {"margin": 0.03, "all methods": {"on_each_member's_sign": {"agree": 32, "disagree": 2, "too_close_to_tell": 2}, "on_each_pair's_order": {"agree": 566, "disagree": 30, "too_close_to_tell": 34}}, "r²SCAN+rVV10 against r²SCAN": {"on_each_member's_sign": {"agree": 33, "disagree": 0, "too_close_to_tell": 3}, "on_each_pair's_order": {"agree": 603, "disagree": 3, "too_close_to_tell": 24}, "mean_difference": 0.0181, "mean_absolute_difference_as_percent_of_the_mean_size": 3.5, "mean_absolute_difference_in_changes_between_members_as_percent_of_their_mean_size": 5.3}, "PBEsol against r²SCAN": {"on_each_member's_sign": {"agree": 32, "disagree": 2, "too_close_to_tell": 2}, "on_each_pair's_order": {"agree": 578, "disagree": 22, "too_close_to_tell": 30}, "mean_difference": -0.0328, "mean_absolute_difference_as_percent_of_the_mean_size": 12.3, "mean_absolute_difference_in_changes_between_members_as_percent_of_their_mean_size": 17.4}, "RPBE against r²SCAN": {"on_each_member's_sign": {"agree": 33, "disagree": 1, "too_close_to_tell": 2}, "on_each_pair's_order": {"agree": 585, "disagree": 15, "too_close_to_tell": 30}, "mean_difference": -0.0611, "mean_absolute_difference_as_percent_of_the_mean_size": 11.3, "mean_absolute_difference_in_changes_between_members_as_percent_of_their_mean_size": 16.3}}}]}